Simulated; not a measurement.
{"formula": "Sc4Rh7Sn6", "space_group": "Im-3m", "property": "orbital make-up of the electronic states", "method": {"name": "r²SCAN, with Löwdin's projections of the states", "program": "our DFT code", "known_error": "In our tests on 61 crystals, our DFT code and VASP agreed within 0.05 eV on a centre and 1 point on a share nine times in ten, but another choice of orbitals often changes a share by 10 to 60% of itself, and typically moves a centre by 0.1 eV, or by 0.3 for an early metal's d and 0.7 for a metal's p."}, "notes": ["Our DFT code projects the states on free atoms' orbitals, made orthogonal by Löwdin's method, and our own script averages over energy, so counts and shares are approximate.", "A shell's centre is the mean energy of the middle 80% of its filled states, over all its element's atoms, and its marks are the means around their 10% and 90% points. Its count includes its share of the bonds, so a formally empty shell has one too.", "Energies are from the Fermi level, and states are counted down to −12 eV, or −17 for Sc 3d, Sn 5s and Sn 5p. A shell may have gaps between its marks, so its centre is a mean and needn't be a level. Weight in a distant band can pull a mark far out, and the centre too.", "Densities of states are of both spins, and are converged to about 5%, except beside narrow peaks and in dips. Those at the Fermi level are averaged over about 0.1 eV, so beside a steep edge they take in its tail.", "The rest of the states lies in shells that aren't named, such as most elements' outer s, or in no orbital, as between the atoms. Most metals' empty p shells aren't projected on, so their neighbours' counts and shares take in part of that weight.", "The d shell of Sc is wide enough to take in part of the neighbours' states, so its weight in the filled states and at the Fermi level can be too high.", "These states are calculated without spin–orbit coupling, which would split Sn 5p."], "structure": {"cell": {"a": 8.527}, "sites": [["Sc", "8c", 0.25, 0.25, 0.25], ["Rh", "2a", 0, 0, 0], ["Rh", "12d", 0.25, 0, 0.5], ["Sn", "12e", 0.312, 0, 0]], "relaxed_in": "r²SCAN", "starting_structure": "a guess, made by putting other elements into another crystal's structure, and relaxing or resizing it with learned potentials"}, "values": {"filled_shells": {"Sc 3d": {"electrons_per_atom": 1.7, "centre_eV": -2.19, "lower_mark_eV": -5.5, "upper_mark_eV": -0.3}, "Rh 4d": {"electrons_per_atom": 8.4, "centre_eV": -2.43, "lower_mark_eV": -4.2, "upper_mark_eV": -1.0}, "Sn 5s": {"electrons_per_atom": 1.3, "centre_eV": -7.99, "lower_mark_eV": -9.5, "upper_mark_eV": -3.7}, "Sn 5p": {"electrons_per_atom": 2.8, "centre_eV": -3.18, "lower_mark_eV": -5.7, "upper_mark_eV": -0.7}}, "states_at_the_fermi_level_per_eV_per_atom": 0.45, "mean_states_per_eV_per_atom_in_ranges_from_the_fermi_level": {"−1.5 to 0 eV": 0.84, "−0.3 to 0 eV": 0.54, "0 to 0.3 eV": 0.34, "0 to 1.5 eV": 0.61}, "shares_at_the_fermi_level_percent": {"Rh 4d": 36, "Sc 3d": 31, "Sn 5p": 20, "Sn 5s": 2, "the rest": 11}, "states_at_the_fermi_level_per_eV_per_atom_of_its_element": {"Sc 3d": 0.59, "Rh 4d": 0.4, "Sn 5s": 0.028, "Sn 5p": 0.25}}, "ground_state": {"method": "r²SCAN", "program": "our DFT code", "energy_above_hull_meV_per_atom": 69, "magnetic_order": "none"}, "notes_on_the_results": {"notes": ["Within 1.5 eV of the Fermi level the density of states, per eV and atom and averaged over about 0.1 eV, is highest (1.70) at −1.15 eV. It stays above half of that from −1.63 to −0.88 eV, which reaches beyond those 1.5 eV. Within 1.5 eV of the Fermi level it is lowest (0.17) at +0.55 eV."]}, "run_times": {"this_property": ["Our DFT code, r²SCAN single point with density of states (17 atoms, 6×6×6 k-mesh, 11×11×11 k-mesh for the density of states): 56 s on 16 vCPUs (Intel Xeon)."]}}